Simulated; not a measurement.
{"formula": "BaAl2GeS6", "space_group": "P1", "property": "Raman spectrum", "method": {"name": "harmonic modes at Γ, from force constants, Born charges and Raman tensors by perturbation theory in r²SCAN, with Placzek's formula for a powder's areas at 532 nm and 300 K, off resonance", "program": "The DFT code, with our own scripts for the modes, their symmetries and their areas", "known_error": "In our tests on 40 insulators, half of 110 measured Raman lines were met within 1.4%, and nine in ten within 7%; the line of largest area was the one that is measured strongest in 8 of 10 crystals (whose spectra we took from memory), and no efficiency was set against a measured one."}, "notes": ["Strongest means of largest area. Widths aren't calculated, and a narrow line may stand taller.", "Only a few kinds of bond are examined in naming a mode's motion, so it may also stretch others.", "Stability away from Γ wasn't calculated.", "The remaining notes are on the crystal's structure and ground state.", "The gap in r²SCAN is typically 20 to 30% too narrow, by our tests."], "values": {"lines_allowed_by_symmetry": 27, "strongest_line_cm-1": 317, "strongest_line_percent_of_area": 30, "strongest_line_efficiency_1e-9_per_cm_per_sr": 710, "total_efficiency_1e-9_per_cm_per_sr": 2400, "lines": [{"frequency_cm-1": 54, "symmetry": "A", "area_percent_of_strongest": 1, "kinetic_energy_and_motion": "Ba 69%, S 17%"}, {"frequency_cm-1": 56, "symmetry": "A", "area_percent_of_strongest": 1, "kinetic_energy_and_motion": "Ba 69%, S 17%"}, {"frequency_cm-1": 65, "symmetry": "A", "area_percent_of_strongest": 2, "kinetic_energy_and_motion": "Ba 69%, S 19%"}, {"frequency_cm-1": 114, "symmetry": "A", "area_percent_of_strongest": 5, "kinetic_energy_and_motion": "S 75%"}, {"frequency_cm-1": 127, "symmetry": "A", "area_percent_of_strongest": 13, "kinetic_energy_and_motion": "S 75%"}, {"frequency_cm-1": 131, "symmetry": "A", "area_percent_of_strongest": 7, "kinetic_energy_and_motion": "S 80%"}, {"frequency_cm-1": 135, "symmetry": "A", "area_percent_of_strongest": 4, "kinetic_energy_and_motion": "S 81%"}, {"frequency_cm-1": 138, "symmetry": "A", "area_percent_of_strongest": 6, "kinetic_energy_and_motion": "S 94%"}, {"frequency_cm-1": 147, "symmetry": "A", "area_percent_of_strongest": 12, "kinetic_energy_and_motion": "S 73%"}, {"frequency_cm-1": 174, "symmetry": "A", "area_percent_of_strongest": 11, "kinetic_energy_and_motion": "S 65%, Ge 28%"}, {"frequency_cm-1": 192, "symmetry": "A", "area_percent_of_strongest": 11, "kinetic_energy_and_motion": "S 74%, Al 18%"}, {"frequency_cm-1": 197, "symmetry": "A", "area_percent_of_strongest": 15, "kinetic_energy_and_motion": "S 69%, Al 20%"}, {"frequency_cm-1": 204, "symmetry": "A", "area_percent_of_strongest": 11, "kinetic_energy_and_motion": "S 75%, Al 17%"}, {"frequency_cm-1": 215, "symmetry": "A", "area_percent_of_strongest": 5, "kinetic_energy_and_motion": "S 63%, Al 36%"}, {"frequency_cm-1": 223, "symmetry": "A", "area_percent_of_strongest": 22, "kinetic_energy_and_motion": "S 62%, Al 25%"}, {"frequency_cm-1": 317, "symmetry": "A", "area_percent_of_strongest": 100, "kinetic_energy_and_motion": "S 96%"}, {"frequency_cm-1": 345, "symmetry": "A", "area_percent_of_strongest": 4, "kinetic_energy_and_motion": "S 87%"}, {"frequency_cm-1": 366, "symmetry": "A", "area_percent_of_strongest": 58, "kinetic_energy_and_motion": "S 95%; stretches Ge–S"}, {"frequency_cm-1": 379, "symmetry": "A", "area_percent_of_strongest": 10, "kinetic_energy_and_motion": "S 72%, Ge 26%; stretches Ge–S"}, {"frequency_cm-1": 395, "symmetry": "A", "area_percent_of_strongest": 6, "kinetic_energy_and_motion": "S 70%, Ge 21%; stretches Ge–S"}, {"frequency_cm-1": 400, "symmetry": "A", "area_percent_of_strongest": 6, "kinetic_energy_and_motion": "S 70%, Ge 27%; stretches Ge–S"}, {"frequency_cm-1": 407, "symmetry": "A", "area_percent_of_strongest": 2, "kinetic_energy_and_motion": "Al 46%, S 44%; stretches Al–S"}, {"frequency_cm-1": 422, "symmetry": "A", "area_percent_of_strongest": 3, "kinetic_energy_and_motion": "Al 55%, S 42%; stretches Al–S"}, {"frequency_cm-1": 451, "symmetry": "A", "area_percent_of_strongest": 3, "kinetic_energy_and_motion": "Al 53%, S 45%; stretches Al–S"}, {"frequency_cm-1": 454, "symmetry": "A", "area_percent_of_strongest": 5, "kinetic_energy_and_motion": "Al 60%, S 40%; stretches Al–S"}, {"frequency_cm-1": 464, "symmetry": "A", "area_percent_of_strongest": 5, "kinetic_energy_and_motion": "Al 56%, S 44%; stretches Al–S"}, {"frequency_cm-1": 479, "symmetry": "A", "area_percent_of_strongest": 2, "kinetic_energy_and_motion": "Al 69%, S 31%; stretches Al–S"}], "optical_modes_by_where_symmetry_allows_them": {"Raman and infrared": "27A"}, "mean_electronic_permittivity": 4.86}, "structure": {"cell": {"a": 6.237, "b": 6.273, "c": 6.379, "alpha": 99.54, "beta": 102.23, "gamma": 99.3}, "sites": [["Ba", "1a", 0, 0, 0], ["Al", "1a", 0.2039, 0.4771, 0.5888], ["Al", "1a", 0.4669, 0.6142, 0.1742], ["Ge", "1a", 0.6193, 0.1909, 0.4481], ["S", "1a", 0.1377, 0.5661, 0.2599], ["S", "1a", 0.2957, 0.1409, 0.5404], ["S", "1a", 0.4289, 0.7396, 0.8628], ["S", "1a", 0.5686, 0.2819, 0.1229], ["S", "1a", 0.7464, 0.8777, 0.4145], ["S", "1a", 0.8879, 0.4154, 0.7156]], "relaxed_in": "r²SCAN", "starting_structure": "a guess, made by putting other elements into another crystal's structure, and relaxing or resizing it with learned potentials"}, "ground_state": {"method": "r²SCAN", "program": "dft", "energy_above_hull_meV_per_atom": 6, "magnetic_order": "none"}, "notes_on_the_results": {"notes": ["In the vibration at 317 cm⁻¹, with the largest move of an atom taken as 0.1 Å, the first-order changes of length include +0.02 to +0.03 Å for Ge–S (2.21 to 2.23 Å long, and changing most at 2.23), +0.04 to +0.06 Å for Al–S (2.22 to 2.29 Å long, and changing most at 2.28) and −0.07 to +0.02 Å for Ba–S (3.44 to 3.92 Å long, and changing most at 3.60).", "For the three strongest lines, the sites with at least 15% of the kinetic energy are: S1 (29%), S4 (20%) and S2 (18%) in the A line at 317 cm⁻¹; S4 (23%), S6 (22%), S5 (22%) and S2 (19%) in the A line at 366 cm⁻¹; S6 (25%) and S3 (19%) in the A line at 223 cm⁻¹. An element's sites are numbered in the structure's order.", "Polar modes are given at their transverse frequencies, with only the Raman area that is scattered within about 15 cm⁻¹ of those. Their longitudinal and oblique waves scatter at other frequencies, up to 505 cm⁻¹, and are left out of the lines, the total and the shares."]}, "run_times": {"this_property": ["r²SCAN DFPT Γ-point phonons, permittivity and Born charges with their ground state (10 atoms, 48 k-points, further k-points of its own for the field's response): 33 s on 16 vCPUs (AMD EPYC).", "r²SCAN DFPT Raman tensors and χ⁽²⁾ with their ground state (10 atoms, 3×3×3 k-mesh, 80-point k-mesh for the density and further k-points of its own for the field's response): 2.6 min on 16 vCPUs (Intel Xeon).", "Together these used 51 vCPU-minutes."]}}